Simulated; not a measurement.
{"series": "Thermal ALD from NiCp(NO) and Al(CH3)2Cl and then H2", "what_changes": "the film or its face", "about": "These values are gathered from the members' own records, and the series may have further members that aren't given here. A pair of members is compared in the methods that have both. The methods disagree on it if two put it in opposite orders, each by more than any stated margin, and it's otherwise too close to tell if one is within that margin. Signs are counted likewise. A percentage is null where the mean size is within the margin. Agreement between methods doesn't show that they're right.", "quantities": [{"quantity": "the lowest temperature at which the precursor by itself goes on depositing its metal, or a carbide, nitride, oxide or phosphide of it, in K", "methods_and_checks": ["Our own mean-field simulations of thermal ALD on one face of the film, every 25 °C from 50 to 650 °C, with rate constants from plane-wave DFT: rev-vdW-DF2's structures and vibrations, and each functional's single points. Doses are 10 Pa of the precursor for 2 s and 100 Pa of each co-reactant for 10 s. optB88-vdW is close kin to rev-vdW-DF2, and RPBE has no dispersion, which can give a molecule a false barrier to landing. The model has only the film's own surface and buries free carbon only where a quantity says so, so it can miss the decomposition that ends a real window. It assumes that by-products never return, so that an uphill cycle can run, that a dose of Si or B limits itself, and that just one layer of a compound film can react in a cycle, and mixes freely. It also assumes that H and a co-reactant's own species don't crowd the precursor's, though in DFT's layers they do. Many windows rest on that, so a note gives rev-vdW-DF2's value with shared crowding where it differs. Each cycle has its own list of steps, whose choice can change a carbon-bearing precursor's growth hundreds of times, and decide whether there is any. A full layer can jam, since a step's products need their whole size in it, which can give a false lack of growth. Growth can be very sensitive to those sizes: making one residue 7% smaller cut one cycle's a hundredfold, and giving fragments that differ only in H their own sizes, in place of one, moved some onsets by over 200 K, in several functionals alike. Growth counts as the film's where it's near its composition, the precursor doesn't go on depositing with its residues, and no one foreign solid stays favoured, with over one atom a nm² of its foreign elements on the face, through all the doses (in unlimited growth, the precursor's) of the last cycle, or of most of the last ones where they swing. One usually is after some dose, so a real film may be impure. Growth doesn't count as self-limited where a longer dose of the precursor, or of a co-reactant with Al or Zn, was found to raise the deposit steeply, to several layers. All four functionals put every checked deposition from a halide, a carbonyl or RuO4 too far uphill, by about half of its enthalpy's mean size, so a lack of growth, or etching, may be false even where they agree. This model missed our pass mark against published processes (70% of each outcome right, and temperatures within 50 K, better than guessing their median and 75% in order). So did an earlier version, whose cases guided its changes. It ran at its own doses, on flat faces, and is fitted to no case, but wasn't built blind to any. Growth counted, self-limited or not, at any temperature that the paper tried, unless one foreign solid stayed favoured. The figures are rev-vdW-DF2's. Its new cases are too few for a pass. Of 6 processes that grew the metal, it grew it in 3, but all of those are just old cases with one more dose. In 6 that grew an oxide or a nitride, it grew no metal, but nothing else either. For 7 precursors, its temperatures of decomposition were a mean 219 K from the published ones (42% of the absolute temperature; +162 K with its sign), or 120 K (23%; +40 K) if their carbon can become graphite, against 85 K for guessing their median. Many of the published ones are only upper bounds, and one is disputed. On the old cases, which are no test of the changes, it grew the metal in 19 of the 24 that did (RPBE in 4, and rev-vdW-DF2 in 2 if every adsorbate crowds every other), and wrongly in 3 of the 11 that didn't. It was off by 78 K (16%; +58 K) in 18 lowest reported temperatures of growth, against 47 K for guessing, and by 267 K (50%; +255 K) in 8 of decomposition, or 126 K (24%; +37 K) with graphite, against 86 K. Temperatures outside 50 to 650 °C count as those ends, and without graphite 9 of the 15 precursors didn't decompose below 650 °C. Most of the processes that grew the metal burn the ligands of Ru, Rh or Ir, and none confirms the model's growth from a chloride, or of a silicide or an aluminide. The model also missed our pass mark on published processes for Co, Cu, Ni, Pt, W and four nitrides, with no silicide or aluminide among them. They were listed beforehand, but the model was then changed after runs on closely related cycles, and a few weren't calculated. In rev-vdW-DF2 it grew the metal in 13 of 15 that did (7 if every adsorbate crowds every other, and 4 in RPBE), though two of those were only a Cu precursor's own decomposition. The count stayed at 13 until more of nitrogen's steps were added, which made it 14, but that came after these results had been seen, so the gain is no test. It grew the metal in just 2 of 12 more that had been set aside as poorer tests. It grew a conducting nitride in 2 of 10 that did, and only from 450 °C. Of 28 that gave an oxide, another nitride or nothing, it wrongly grew the conductor in 11 (4 with that crowding), and nothing in 14. With O₂ or O₃ as the only co-reactant, all 12 processes of Co, Cu, Ni and W really gave oxides, but it gave the metal in 7. It was off by a mean 122 K (23% of the absolute temperature; +89 K with its sign) in 11 lowest reported temperatures of growth, most of all on the nitrides, against 79 K for guessing their median. In 11 temperatures of decomposition, many only bounds and none on Cu or Ni, it was off by 264 K (51%; +264 K), or 135 K (26%; +84 K) with graphite, against 66 K. Those figures count as 650 °C the 2 that didn't grow below that, and the 7 that didn't decompose (1 with graphite)."], "members": [{"member": "NiAl(100)", "note": "No temperature can be given in r²SCAN+rVV10 and optB88-vdW. With shared crowding, none. Any metal from the precursor by itself grows at this compound face's rates, though it would soon cover the face, so such growth may be false. As the precursor lands, a ligand already lets go of much of its hold on the metal, so its binding includes that, and its first barriers aren't those of the whole molecule. Whether a search finds such a form is partly chance, and can make similar precursors' binding differ by over 2 eV. The precursor's carbon has no sink in the model's main runs, so any that stays shuts the face, and limits the growth by assumption. A lack of deposition by the precursor alone, or a window's upper end, is therefore no sign that it's stable. In the other limit, if its carbon can also become graphite with no barrier, which may be too easy, the precursor alone still stops up to 650 °C in rev-vdW-DF2. Other residues, or fragments that don't reach bare C, can still shut the face, so that is no sign of stability either. Near or below the simulated amounts of C* and O*, DFT's layers rebuild the face or react, so their saturation is unsure, and a real face may go on reacting.", "rev-vdW-DF2": 898.0, "RPBE": 923.0}, {"member": "NiAl(110)", "note": "No temperature can be given in rev-vdW-DF2, r²SCAN+rVV10, optB88-vdW and RPBE. The precursor's carbon has no sink in the model's main runs, so any that stays shuts the face, and limits the growth by assumption. A lack of deposition by the precursor alone, or a window's upper end, is therefore no sign that it's stable. In the other limit, if its carbon can also become graphite with no barrier, which may be too easy, the precursor alone still stops up to 650 °C in rev-vdW-DF2. Other residues, or fragments that don't reach bare C, can still shut the face, so that is no sign of stability either. Near or below the simulated amounts of O*, DFT's layers rebuild the face or react, so their saturation is unsure, and a real face may go on reacting."}, {"member": "Ni₂Al₃(10-11)", "note": "No temperature can be given in rev-vdW-DF2, r²SCAN+rVV10 and optB88-vdW. Any metal from the precursor by itself grows at this compound face's rates, though it would soon cover the face, so such growth may be false. The precursor's carbon has no sink in the model's main runs, so any that stays shuts the face, and limits the growth by assumption. A lack of deposition by the precursor alone, or a window's upper end, is therefore no sign that it's stable. In the other limit, if its carbon can also become graphite with no barrier, which may be too easy, the precursor alone still stops up to 650 °C in rev-vdW-DF2. Other residues, or fragments that don't reach bare C, can still shut the face, so that is no sign of stability either. Near or below the simulated amounts of O*, DFT's layers rebuild the face or react, so their saturation is unsure, and a real face may go on reacting.", "RPBE": 923.0}]}, {"quantity": "the lowest temperature at which one dose of the precursor by itself leaves a C atom a nm² in broken ligands, in K", "methods_and_checks": ["Our own mean-field simulations of thermal ALD on one face of the film, every 25 °C from 50 to 650 °C, with rate constants from plane-wave DFT: rev-vdW-DF2's structures and vibrations, and each functional's single points. Doses are 10 Pa of the precursor for 2 s and 100 Pa of each co-reactant for 10 s. optB88-vdW is close kin to rev-vdW-DF2, and RPBE has no dispersion, which can give a molecule a false barrier to landing. The model has only the film's own surface and buries free carbon only where a quantity says so, so it can miss the decomposition that ends a real window. It assumes that by-products never return, so that an uphill cycle can run, that a dose of Si or B limits itself, and that just one layer of a compound film can react in a cycle, and mixes freely. It also assumes that H and a co-reactant's own species don't crowd the precursor's, though in DFT's layers they do. Many windows rest on that, so a note gives rev-vdW-DF2's value with shared crowding where it differs. Each cycle has its own list of steps, whose choice can change a carbon-bearing precursor's growth hundreds of times, and decide whether there is any. A full layer can jam, since a step's products need their whole size in it, which can give a false lack of growth. Growth can be very sensitive to those sizes: making one residue 7% smaller cut one cycle's a hundredfold, and giving fragments that differ only in H their own sizes, in place of one, moved some onsets by over 200 K, in several functionals alike. Growth counts as the film's where it's near its composition, the precursor doesn't go on depositing with its residues, and no one foreign solid stays favoured, with over one atom a nm² of its foreign elements on the face, through all the doses (in unlimited growth, the precursor's) of the last cycle, or of most of the last ones where they swing. One usually is after some dose, so a real film may be impure. Growth doesn't count as self-limited where a longer dose of the precursor, or of a co-reactant with Al or Zn, was found to raise the deposit steeply, to several layers. All four functionals put every checked deposition from a halide, a carbonyl or RuO4 too far uphill, by about half of its enthalpy's mean size, so a lack of growth, or etching, may be false even where they agree. This model missed our pass mark against published processes (70% of each outcome right, and temperatures within 50 K, better than guessing their median and 75% in order). So did an earlier version, whose cases guided its changes. It ran at its own doses, on flat faces, and is fitted to no case, but wasn't built blind to any. Growth counted, self-limited or not, at any temperature that the paper tried, unless one foreign solid stayed favoured. The figures are rev-vdW-DF2's. Its new cases are too few for a pass. Of 6 processes that grew the metal, it grew it in 3, but all of those are just old cases with one more dose. In 6 that grew an oxide or a nitride, it grew no metal, but nothing else either. For 7 precursors, its temperatures of decomposition were a mean 219 K from the published ones (42% of the absolute temperature; +162 K with its sign), or 120 K (23%; +40 K) if their carbon can become graphite, against 85 K for guessing their median. Many of the published ones are only upper bounds, and one is disputed. On the old cases, which are no test of the changes, it grew the metal in 19 of the 24 that did (RPBE in 4, and rev-vdW-DF2 in 2 if every adsorbate crowds every other), and wrongly in 3 of the 11 that didn't. It was off by 78 K (16%; +58 K) in 18 lowest reported temperatures of growth, against 47 K for guessing, and by 267 K (50%; +255 K) in 8 of decomposition, or 126 K (24%; +37 K) with graphite, against 86 K. Temperatures outside 50 to 650 °C count as those ends, and without graphite 9 of the 15 precursors didn't decompose below 650 °C. Most of the processes that grew the metal burn the ligands of Ru, Rh or Ir, and none confirms the model's growth from a chloride, or of a silicide or an aluminide. The model also missed our pass mark on published processes for Co, Cu, Ni, Pt, W and four nitrides, with no silicide or aluminide among them. They were listed beforehand, but the model was then changed after runs on closely related cycles, and a few weren't calculated. In rev-vdW-DF2 it grew the metal in 13 of 15 that did (7 if every adsorbate crowds every other, and 4 in RPBE), though two of those were only a Cu precursor's own decomposition. The count stayed at 13 until more of nitrogen's steps were added, which made it 14, but that came after these results had been seen, so the gain is no test. It grew the metal in just 2 of 12 more that had been set aside as poorer tests. It grew a conducting nitride in 2 of 10 that did, and only from 450 °C. Of 28 that gave an oxide, another nitride or nothing, it wrongly grew the conductor in 11 (4 with that crowding), and nothing in 14. With O₂ or O₃ as the only co-reactant, all 12 processes of Co, Cu, Ni and W really gave oxides, but it gave the metal in 7. It was off by a mean 122 K (23% of the absolute temperature; +89 K with its sign) in 11 lowest reported temperatures of growth, most of all on the nitrides, against 79 K for guessing their median. In 11 temperatures of decomposition, many only bounds and none on Cu or Ni, it was off by 264 K (51%; +264 K), or 135 K (26%; +84 K) with graphite, against 66 K. Those figures count as 650 °C the 2 that didn't grow below that, and the 7 that didn't decompose (1 with graphite)."], "members": [{"member": "NiAl(100)", "note": "With shared crowding, 448 K. Any metal from the precursor by itself grows at this compound face's rates, though it would soon cover the face, so such growth may be false. As the precursor lands, a ligand already lets go of much of its hold on the metal, so its binding includes that, and its first barriers aren't those of the whole molecule. Whether a search finds such a form is partly chance, and can make similar precursors' binding differ by over 2 eV. The precursor's carbon has no sink in the model's main runs, so any that stays shuts the face, and limits the growth by assumption. A lack of deposition by the precursor alone, or a window's upper end, is therefore no sign that it's stable. In the other limit, if its carbon can also become graphite with no barrier, which may be too easy, the precursor alone still stops up to 650 °C in rev-vdW-DF2. Other residues, or fragments that don't reach bare C, can still shut the face, so that is no sign of stability either. Near or below the simulated amounts of C* and O*, DFT's layers rebuild the face or react, so their saturation is unsure, and a real face may go on reacting.", "rev-vdW-DF2": 698.0, "r²SCAN+rVV10": 498.0, "optB88-vdW": 848.0, "RPBE": 798.0}, {"member": "NiAl(110)", "note": "The precursor's carbon has no sink in the model's main runs, so any that stays shuts the face, and limits the growth by assumption. A lack of deposition by the precursor alone, or a window's upper end, is therefore no sign that it's stable. In the other limit, if its carbon can also become graphite with no barrier, which may be too easy, the precursor alone still stops up to 650 °C in rev-vdW-DF2. Other residues, or fragments that don't reach bare C, can still shut the face, so that is no sign of stability either. Near or below the simulated amounts of O*, DFT's layers rebuild the face or react, so their saturation is unsure, and a real face may go on reacting.", "rev-vdW-DF2": 598.0, "r²SCAN+rVV10": 623.0, "optB88-vdW": 598.0, "RPBE": 698.0}, {"member": "Ni₂Al₃(10-11)", "note": "Any metal from the precursor by itself grows at this compound face's rates, though it would soon cover the face, so such growth may be false. The precursor's carbon has no sink in the model's main runs, so any that stays shuts the face, and limits the growth by assumption. A lack of deposition by the precursor alone, or a window's upper end, is therefore no sign that it's stable. In the other limit, if its carbon can also become graphite with no barrier, which may be too easy, the precursor alone still stops up to 650 °C in rev-vdW-DF2. Other residues, or fragments that don't reach bare C, can still shut the face, so that is no sign of stability either. Near or below the simulated amounts of O*, DFT's layers rebuild the face or react, so their saturation is unsure, and a real face may go on reacting.", "rev-vdW-DF2": 498.0, "r²SCAN+rVV10": 548.0, "optB88-vdW": 523.0, "RPBE": 548.0}], "agreement": {"margin": 25.0, "all methods but RPBE": {"on_each_member's_sign": {"agree": 3, "disagree": 0}, "on_each_pair's_order": {"agree": 1, "disagree": 2}}, "all methods": {"on_each_member's_sign": {"agree": 3, "disagree": 0}, "on_each_pair's_order": {"agree": 1, "disagree": 2}}, "r²SCAN+rVV10 against rev-vdW-DF2": {"on_each_member's_sign": {"agree": 3, "disagree": 0}, "on_each_pair's_order": {"agree": 1, "disagree": 2}, "mean_difference": -41.7, "mean_absolute_difference_as_percent_of_the_mean_size": 15.3, "mean_absolute_difference_in_changes_between_members_as_percent_of_their_mean_size": 125.0}, "optB88-vdW against rev-vdW-DF2": {"on_each_member's_sign": {"agree": 3, "disagree": 0}, "on_each_pair's_order": {"agree": 3, "disagree": 0}, "mean_difference": 58.3, "mean_absolute_difference_as_percent_of_the_mean_size": 9.8, "mean_absolute_difference_in_changes_between_members_as_percent_of_their_mean_size": 75.0}, "RPBE against rev-vdW-DF2": {"on_each_member's_sign": {"agree": 3, "disagree": 0}, "on_each_pair's_order": {"agree": 3, "disagree": 0}, "mean_difference": 83.3, "mean_absolute_difference_as_percent_of_the_mean_size": 13.9, "mean_absolute_difference_in_changes_between_members_as_percent_of_their_mean_size": 25.0}}}, {"quantity": "the width of the film's window of self-limited growth up to 400 °C, in K (25 for each temperature in it)", "methods_and_checks": ["Our own mean-field simulations of thermal ALD on one face of the film, every 25 °C from 50 to 650 °C, with rate constants from plane-wave DFT: rev-vdW-DF2's structures and vibrations, and each functional's single points. Doses are 10 Pa of the precursor for 2 s and 100 Pa of each co-reactant for 10 s. optB88-vdW is close kin to rev-vdW-DF2, and RPBE has no dispersion, which can give a molecule a false barrier to landing. The model has only the film's own surface and buries free carbon only where a quantity says so, so it can miss the decomposition that ends a real window. It assumes that by-products never return, so that an uphill cycle can run, that a dose of Si or B limits itself, and that just one layer of a compound film can react in a cycle, and mixes freely. It also assumes that H and a co-reactant's own species don't crowd the precursor's, though in DFT's layers they do. Many windows rest on that, so a note gives rev-vdW-DF2's value with shared crowding where it differs. Each cycle has its own list of steps, whose choice can change a carbon-bearing precursor's growth hundreds of times, and decide whether there is any. A full layer can jam, since a step's products need their whole size in it, which can give a false lack of growth. Growth can be very sensitive to those sizes: making one residue 7% smaller cut one cycle's a hundredfold, and giving fragments that differ only in H their own sizes, in place of one, moved some onsets by over 200 K, in several functionals alike. Growth counts as the film's where it's near its composition, the precursor doesn't go on depositing with its residues, and no one foreign solid stays favoured, with over one atom a nm² of its foreign elements on the face, through all the doses (in unlimited growth, the precursor's) of the last cycle, or of most of the last ones where they swing. One usually is after some dose, so a real film may be impure. Growth doesn't count as self-limited where a longer dose of the precursor, or of a co-reactant with Al or Zn, was found to raise the deposit steeply, to several layers. All four functionals put every checked deposition from a halide, a carbonyl or RuO4 too far uphill, by about half of its enthalpy's mean size, so a lack of growth, or etching, may be false even where they agree. This model missed our pass mark against published processes (70% of each outcome right, and temperatures within 50 K, better than guessing their median and 75% in order). So did an earlier version, whose cases guided its changes. It ran at its own doses, on flat faces, and is fitted to no case, but wasn't built blind to any. Growth counted, self-limited or not, at any temperature that the paper tried, unless one foreign solid stayed favoured. The figures are rev-vdW-DF2's. Its new cases are too few for a pass. Of 6 processes that grew the metal, it grew it in 3, but all of those are just old cases with one more dose. In 6 that grew an oxide or a nitride, it grew no metal, but nothing else either. For 7 precursors, its temperatures of decomposition were a mean 219 K from the published ones (42% of the absolute temperature; +162 K with its sign), or 120 K (23%; +40 K) if their carbon can become graphite, against 85 K for guessing their median. Many of the published ones are only upper bounds, and one is disputed. On the old cases, which are no test of the changes, it grew the metal in 19 of the 24 that did (RPBE in 4, and rev-vdW-DF2 in 2 if every adsorbate crowds every other), and wrongly in 3 of the 11 that didn't. It was off by 78 K (16%; +58 K) in 18 lowest reported temperatures of growth, against 47 K for guessing, and by 267 K (50%; +255 K) in 8 of decomposition, or 126 K (24%; +37 K) with graphite, against 86 K. Temperatures outside 50 to 650 °C count as those ends, and without graphite 9 of the 15 precursors didn't decompose below 650 °C. Most of the processes that grew the metal burn the ligands of Ru, Rh or Ir, and none confirms the model's growth from a chloride, or of a silicide or an aluminide. The model also missed our pass mark on published processes for Co, Cu, Ni, Pt, W and four nitrides, with no silicide or aluminide among them. They were listed beforehand, but the model was then changed after runs on closely related cycles, and a few weren't calculated. In rev-vdW-DF2 it grew the metal in 13 of 15 that did (7 if every adsorbate crowds every other, and 4 in RPBE), though two of those were only a Cu precursor's own decomposition. The count stayed at 13 until more of nitrogen's steps were added, which made it 14, but that came after these results had been seen, so the gain is no test. It grew the metal in just 2 of 12 more that had been set aside as poorer tests. It grew a conducting nitride in 2 of 10 that did, and only from 450 °C. Of 28 that gave an oxide, another nitride or nothing, it wrongly grew the conductor in 11 (4 with that crowding), and nothing in 14. With O₂ or O₃ as the only co-reactant, all 12 processes of Co, Cu, Ni and W really gave oxides, but it gave the metal in 7. It was off by a mean 122 K (23% of the absolute temperature; +89 K with its sign) in 11 lowest reported temperatures of growth, most of all on the nitrides, against 79 K for guessing their median. In 11 temperatures of decomposition, many only bounds and none on Cu or Ni, it was off by 264 K (51%; +264 K), or 135 K (26%; +84 K) with graphite, against 66 K. Those figures count as 650 °C the 2 that didn't grow below that, and the 7 that didn't decompose (1 with graphite)."], "members": [{"member": "NiAl(100)", "note": "Any metal from the precursor by itself grows at this compound face's rates, though it would soon cover the face, so such growth may be false. As the precursor lands, a ligand already lets go of much of its hold on the metal, so its binding includes that, and its first barriers aren't those of the whole molecule. Whether a search finds such a form is partly chance, and can make similar precursors' binding differ by over 2 eV. The precursor's carbon has no sink in the model's main runs, so any that stays shuts the face, and limits the growth by assumption. A lack of deposition by the precursor alone, or a window's upper end, is therefore no sign that it's stable. In the other limit, if its carbon can also become graphite with no barrier, which may be too easy, the precursor alone still stops up to 650 °C in rev-vdW-DF2. Other residues, or fragments that don't reach bare C, can still shut the face, so that is no sign of stability either. Growth counts as self-limited at 625 to 650 °C in optB88-vdW, but may not be saturated, since at up to 100 K less the deposit rises steeply with a longer dose. Near or below the simulated amounts of C* and O*, DFT's layers rebuild the face or react, so their saturation is unsure, and a real face may go on reacting.", "rev-vdW-DF2": 0.0, "r²SCAN+rVV10": 0.0, "optB88-vdW": 0.0, "RPBE": 0.0}, {"member": "NiAl(110)", "note": "The precursor's carbon has no sink in the model's main runs, so any that stays shuts the face, and limits the growth by assumption. A lack of deposition by the precursor alone, or a window's upper end, is therefore no sign that it's stable. In the other limit, if its carbon can also become graphite with no barrier, which may be too easy, the precursor alone still stops up to 650 °C in rev-vdW-DF2. Other residues, or fragments that don't reach bare C, can still shut the face, so that is no sign of stability either. Near or below the simulated amounts of O*, DFT's layers rebuild the face or react, so their saturation is unsure, and a real face may go on reacting.", "rev-vdW-DF2": 0.0, "r²SCAN+rVV10": 0.0, "optB88-vdW": 0.0, "RPBE": 0.0}, {"member": "Ni₂Al₃(10-11)", "note": "Any metal from the precursor by itself grows at this compound face's rates, though it would soon cover the face, so such growth may be false. The precursor's carbon has no sink in the model's main runs, so any that stays shuts the face, and limits the growth by assumption. A lack of deposition by the precursor alone, or a window's upper end, is therefore no sign that it's stable. In the other limit, if its carbon can also become graphite with no barrier, which may be too easy, the precursor alone still stops up to 650 °C in rev-vdW-DF2. Other residues, or fragments that don't reach bare C, can still shut the face, so that is no sign of stability either. Near or below the simulated amounts of O*, DFT's layers rebuild the face or react, so their saturation is unsure, and a real face may go on reacting.", "rev-vdW-DF2": 0.0, "r²SCAN+rVV10": 0.0, "optB88-vdW": 0.0, "RPBE": 0.0}], "agreement": {"margin": 25.0, "all methods but RPBE": {"on_each_member's_sign": {"agree": 0, "disagree": 0, "too_close_to_tell": 3}, "on_each_pair's_order": {"agree": 0, "disagree": 0, "too_close_to_tell": 3}}, "all methods": {"on_each_member's_sign": {"agree": 0, "disagree": 0, "too_close_to_tell": 3}, "on_each_pair's_order": {"agree": 0, "disagree": 0, "too_close_to_tell": 3}}, "r²SCAN+rVV10 against rev-vdW-DF2": {"on_each_member's_sign": {"agree": 0, "disagree": 0, "too_close_to_tell": 3}, "on_each_pair's_order": {"agree": 0, "disagree": 0, "too_close_to_tell": 3}, "mean_difference": 0.0, "mean_absolute_difference_as_percent_of_the_mean_size": null, "mean_absolute_difference_in_changes_between_members_as_percent_of_their_mean_size": null}, "optB88-vdW against rev-vdW-DF2": {"on_each_member's_sign": {"agree": 0, "disagree": 0, "too_close_to_tell": 3}, "on_each_pair's_order": {"agree": 0, "disagree": 0, "too_close_to_tell": 3}, "mean_difference": 0.0, "mean_absolute_difference_as_percent_of_the_mean_size": null, "mean_absolute_difference_in_changes_between_members_as_percent_of_their_mean_size": null}, "RPBE against rev-vdW-DF2": {"on_each_member's_sign": {"agree": 0, "disagree": 0, "too_close_to_tell": 3}, "on_each_pair's_order": {"agree": 0, "disagree": 0, "too_close_to_tell": 3}, "mean_difference": 0.0, "mean_absolute_difference_as_percent_of_the_mean_size": null, "mean_absolute_difference_in_changes_between_members_as_percent_of_their_mean_size": null}}}]}